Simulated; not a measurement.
{"formula": "ZrIr4Si2", "space_group": "Pnma", "property": "orbital make-up of the electronic states", "method": {"name": "r²SCAN, with Löwdin's projections of the states", "program": "our DFT code", "known_error": "In our tests on 61 crystals, our DFT code and VASP agreed within 0.05 eV on a centre and 1 point on a share nine times in ten, but another choice of orbitals often changes a share by 10 to 60% of itself, and typically moves a centre by 0.1 eV, or by 0.3 for an early metal's d and 0.7 for a metal's p."}, "notes": ["Our DFT code projects the states on free atoms' orbitals, made orthogonal by Löwdin's method, and our own script averages over energy, so counts and shares are approximate.", "A shell's centre is the mean energy of the middle 80% of its filled states, over all its element's atoms, and its marks are the means around their 10% and 90% points. Its count includes its share of the bonds, so a formally empty shell has one too.", "Energies are from the Fermi level, and states are counted down to −12 eV, or −17 for Zr 4d and Si 3p. A shell may have gaps between its marks, so its centre is a mean and needn't be a level. Weight in a distant band can pull a mark far out, and the centre too.", "Densities of states are of both spins, and are converged to about 5%, except beside narrow peaks and in dips. Those at the Fermi level are averaged over about 0.1 eV, so beside a steep edge they take in its tail.", "The rest of the states lies in shells that aren't named, such as most elements' outer s, or in no orbital, as between the atoms. Most metals' empty p shells aren't projected on, so their neighbours' counts and shares take in part of that weight.", "These states are calculated without spin–orbit coupling, which would split Ir 5d."], "structure": {"cell": {"a": 11.515, "b": 4.01, "c": 8.816}, "sites": [["Zr", "4c", 0.1751, 0.25, 0.1432], ["Ir", "4c", 0.1644, 0.25, 0.4914], ["Ir", "4c", 0.2266, 0.25, 0.8035], ["Ir", "4c", 0.443, 0.25, 0.1688], ["Ir", "4c", 0.5001, 0.25, 0.6127], ["Si", "4c", 0.3632, 0.25, 0.4157], ["Si", "4c", 0.4316, 0.25, 0.8771]], "relaxed_in": "r²SCAN", "starting_structure": "a guess, made by putting other elements into another crystal's structure, and relaxing or resizing it with learned potentials"}, "values": {"filled_shells": {"Zr 4d": {"electrons_per_atom": 3.0, "centre_eV": -3.45, "lower_mark_eV": -7.4, "upper_mark_eV": -0.8}, "Ir 5d": {"electrons_per_atom": 8.1, "centre_eV": -3.69, "lower_mark_eV": -6.5, "upper_mark_eV": -1.4}, "Si 3p": {"electrons_per_atom": 2.8, "centre_eV": -5.46, "lower_mark_eV": -7.8, "upper_mark_eV": -1.9}}, "states_at_the_fermi_level_per_eV_per_atom": 0.47, "mean_states_per_eV_per_atom_in_ranges_from_the_fermi_level": {"−1.5 to 0 eV": 0.49, "−0.3 to 0 eV": 0.35, "0 to 0.3 eV": 0.44, "0 to 1.5 eV": 0.44}, "shares_at_the_fermi_level_percent": {"Ir 5d": 60, "Zr 4d": 19, "Si 3p": 11, "the rest": 10}, "states_at_the_fermi_level_per_eV_per_atom_of_its_element": {"Zr 4d": 0.62, "Ir 5d": 0.49, "Si 3p": 0.18}}, "ground_state": {"method": "r²SCAN", "program": "our DFT code", "energy_above_hull_meV_per_atom": 22, "magnetic_order": "none"}, "notes_on_the_results": {"notes": ["Within 1.5 eV of the Fermi level the density of states, per eV and atom and averaged over about 0.1 eV, is highest (0.81) at the lower end of that range. Within 1.5 eV of the Fermi level it is lowest (0.29) at +0.45 eV."]}, "run_times": {"this_property": ["Our DFT code, r²SCAN single point with density of states (28 atoms, 108 k-points, 768-point k-mesh for the density of states): 3.2 min on 16 vCPUs (Intel Xeon)."]}}